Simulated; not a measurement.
{"series": "Adsorption of PH3 on α-Al₂O₃(0001), beyond DFT", "what_changes": "how the surface is ended", "about": "These values are gathered from the members' own records, and the series may have further members that aren't given here. A pair of members is compared in the methods that have both. The methods disagree on it if two put it in opposite orders, each by more than any stated margin, and it's otherwise too close to tell if one is within that margin. Signs are counted likewise. A percentage is null where the mean size is within the margin. Agreement between methods doesn't show that they're right.", "quantities": [{"quantity": "adsorption energy, in eV", "methods_and_checks": ["Plane-wave PAW DFT, with one adsorbate in a periodic slab's cell. A learned potential proposed the poses, r²SCAN+rVV10 relaxed the best, and the other functionals took its lowest structure, which they relaxed again on metals and left as it was elsewhere, so another form may be lower in them. Each value is for the lowest structure found in which the adsorbate stays whole, counted from the clean slab and the free adsorbate, and is negative for binding. A member that reacted in every start, or in effect in its lowest structure, is missing. Reactions weren't searched for and no barrier was calculated, so a member with no remark on a lower product may be only metastable too. Members can also differ in their cell, as each one's coverage shows, and unlike surfaces in their slab's thickness and in how fully they're ended. The methods beyond DFT are single points on r²SCAN+rVV10's structures. The RPA takes the whole slab and PBEsol's orbitals, and rSE adds renormalised single excitations. A CCSD(T)-corrected value is RPA+rSE's on the slab, or failing that r²SCAN+rVV10's, plus CCSD(T)'s difference from it on a capped cluster."], "members": [{"member": "bare α-Al₂O₃(0001)", "note": "0.7 per nm²; P bonded to the surface's Al at 2.47 Å; in r²SCAN+rVV10 its class is unchecked against measurements; in RPA+rSE its class is unchecked against measurements", "RPA+rSE": -0.95, "RPA": -0.82, "r²SCAN+rVV10": -0.96, "rev-vdW-DF2": -0.87, "RPBE-D3": -0.86, "HSE06-D3": -1.07, "ωB97M-V": -0.89}, {"member": "fluorinated α-Al₂O₃(0001), with 15.3 bridging F per nm²", "note": "0.7 per nm²; no bond to the surface; in r²SCAN+rVV10 its class is unchecked against measurements; in RPA+rSE its class is unchecked against measurements", "RPA+rSE": -0.13, "RPA": -0.09, "r²SCAN+rVV10": -0.15, "rev-vdW-DF2": -0.14, "RPBE-D3": -0.16, "HSE06-D3": -0.21, "ωB97M-V": -0.16}, {"member": "hydroxylated α-Al₂O₃(0001), with 15.3 bridging OH per nm²", "note": "0.7 per nm²; no bond to the surface; in r²SCAN+rVV10 its class is unchecked against measurements; in RPA+rSE its class is unchecked against measurements", "RPA+rSE": -0.29, "RPA": -0.19, "r²SCAN+rVV10": -0.32, "rev-vdW-DF2": -0.3, "RPBE-D3": -0.33, "HSE06-D3": -0.38, "ωB97M-V": -0.33}], "agreement": {"margin": 0.05, "all methods": {"on_each_member's_sign": {"agree": 3, "disagree": 0}, "on_each_pair's_order": {"agree": 3, "disagree": 0}}, "RPA against RPA+rSE": {"on_each_member's_sign": {"agree": 3, "disagree": 0}, "on_each_pair's_order": {"agree": 3, "disagree": 0}, "mean_difference": 0.09, "mean_absolute_difference_as_percent_of_the_mean_size": 19.7, "mean_absolute_difference_in_changes_between_members_as_percent_of_their_mean_size": 11.0}, "r²SCAN+rVV10 against RPA+rSE": {"on_each_member's_sign": {"agree": 3, "disagree": 0}, "on_each_pair's_order": {"agree": 3, "disagree": 0}, "mean_difference": -0.02, "mean_absolute_difference_as_percent_of_the_mean_size": 4.4, "mean_absolute_difference_in_changes_between_members_as_percent_of_their_mean_size": 2.4}, "rev-vdW-DF2 against RPA+rSE": {"on_each_member's_sign": {"agree": 3, "disagree": 0}, "on_each_pair's_order": {"agree": 3, "disagree": 0}, "mean_difference": 0.02, "mean_absolute_difference_as_percent_of_the_mean_size": 7.3, "mean_absolute_difference_in_changes_between_members_as_percent_of_their_mean_size": 11.0}, "RPBE-D3 against RPA+rSE": {"on_each_member's_sign": {"agree": 3, "disagree": 0}, "on_each_pair's_order": {"agree": 3, "disagree": 0}, "mean_difference": 0.00667, "mean_absolute_difference_as_percent_of_the_mean_size": 11.7, "mean_absolute_difference_in_changes_between_members_as_percent_of_their_mean_size": 15.9}, "HSE06-D3 against RPA+rSE": {"on_each_member's_sign": {"agree": 3, "disagree": 0}, "on_each_pair's_order": {"agree": 3, "disagree": 0}, "mean_difference": -0.0967, "mean_absolute_difference_as_percent_of_the_mean_size": 21.2, "mean_absolute_difference_in_changes_between_members_as_percent_of_their_mean_size": 4.9}, "ωB97M-V against RPA+rSE": {"on_each_member's_sign": {"agree": 3, "disagree": 0}, "on_each_pair's_order": {"agree": 3, "disagree": 0}, "mean_difference": -0.00333, "mean_absolute_difference_as_percent_of_the_mean_size": 9.5, "mean_absolute_difference_in_changes_between_members_as_percent_of_their_mean_size": 12.2}}}]}